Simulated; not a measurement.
{"formula": "Y3Ru2", "space_group": "I4/mmm", "property": "Bader charges", "method": {"name": "r²SCAN+rVV10, with Bader's analysis of the density", "program": "our DFT code", "known_error": "In our tests on over 100 crystals, our DFT code's and VASP's mean charges of an element differed by 0.01 e in the median, and by about 0.3 e at most, in perchlorates, where our DFT code's match a calculation with all the electrons."}, "notes": ["Sites are numbered by element in the order of the structure's list, and are given only where an element's atoms differ by 0.05 e or more.", "A Bader charge is not an oxidation state: in a salt it's usually smaller, and in an alloy it also counts how the atoms share the space.", "Our own script averages the atoms' charges, and gives any maximum of the density on a bond between two like atoms of a non-metal or metalloid to those atoms.", "Electrons between the atoms, as in an electride, count as an atom's unless the density has a maximum there."], "values": {"mean_charges_e": {"Y": 1.33, "Ru": -1.99}, "charges_of_unlike_sites_e": {"Y1": 1.53, "Y2": 1.22}, "mean_basin_volumes_Å3": {"Y": 18.0, "Ru": 29.1}}, "structure": {"cell": {"a": 3.411, "c": 19.299}, "sites": [["Y", "2a", 0, 0, 0], ["Y", "4e", 0, 0, 0.1714], ["Ru", "4e", 0, 0, 0.4085]], "relaxed_in": "r²SCAN+rVV10", "starting_structure": "a guess, made by putting other elements into another crystal's structure, and relaxing or resizing it with learned potentials"}, "ground_state": {"method": "r²SCAN+rVV10", "program": "our DFT code", "energy_above_hull_meV_per_atom": 0, "magnetic_order": "none"}, "run_times": {"this_property": ["Our DFT code, r²SCAN+rVV10 single point with Bader charges (5 atoms, 800 k-points): 13 s on 4 vCPUs (AMD EPYC)."]}}